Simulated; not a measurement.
{"formula": "Au2B2SeS3", "space_group": "C2", "property": "infrared spectrum", "method": {"name": "r²SCAN, from the harmonic vibrations at Γ and the Born charges", "program": "dft", "known_error": "In our tests of r²SCAN on 200 measured infrared and Raman lines of 41 crystals, half of the frequencies were within 1.6% and nine in ten within 7%, soft ones worst, but no intensity was compared with a measurement."}, "notes": ["By symmetry, the optical modes are 10A + 11B, seen in both Raman and infrared spectra.", "Only a few kinds of bond are examined in naming a mode's motion, so it may also stretch others.", "The lines are at their harmonic, transverse frequencies, and a negative one is imaginary. Stability away from Γ wasn't calculated. Intensities are areas, averaged over directions and for a mole of the formula as it's written. A relative one has the largest as 100. Brackets give the direction of the field that is absorbed. Only the main shares of the kinetic energy are given.", "The values leave out spin–orbit coupling.", "The remaining notes are on the crystal's structure and ground state.", "The gap in r²SCAN is typically 20 to 30% too narrow, by our tests.", "With spin–orbit coupling a gap in r²SCAN is usually too narrow, so it needn't be nearer the real one than the gap without."], "caution": "Some of these results are doubtful; see the notes after them.", "structure": {"cell": {"a": 10.581, "b": 5.369, "c": 5.576, "beta": 122.32}, "sites": [["Au", "4c", 0.1214, 0, 0.8038], ["B", "4c", 0.1324, 0.5211, 0.3888], ["Se", "2a", 0, 0.7155, 0], ["S", "2b", 0, 0.3689, 0.5], ["S", "4c", 0.2295, 0.2528, 0.3184]], "relaxed_in": "r²SCAN", "starting_structure": "a guess, made by putting other elements into a known structure and scaling its cell"}, "values": {"infrared_active_lines": 21, "strongest_line_cm-1": null, "as_calculated_for_the_unstable_structure": {"strongest_line_cm-1": 611, "its_intensity_km_per_mol": 923, "total_intensity_km_per_mol": 3243, "highest_polar_longitudinal_frequency_cm-1": 663, "lines": [{"frequency_cm-1": -24, "symmetry": "B (⊥ b)", "relative_intensity": 1, "raman_active": true, "kinetic_energy": "Au 73%"}, {"frequency_cm-1": 54, "symmetry": "B (⊥ b)", "relative_intensity": 1, "raman_active": true, "kinetic_energy": "Au 50%, S 22%, Se 20%"}, {"frequency_cm-1": 56, "symmetry": "A (∥ b)", "relative_intensity": 0, "raman_active": true, "kinetic_energy": "Au 93%"}, {"frequency_cm-1": 64, "symmetry": "A (∥ b)", "relative_intensity": 0, "raman_active": true, "kinetic_energy": "Au 98%"}, {"frequency_cm-1": 106, "symmetry": "A (∥ b)", "relative_intensity": 5, "raman_active": true, "kinetic_energy": "Au 35%, Se 31%, S 28%"}, {"frequency_cm-1": 122, "symmetry": "B (⊥ b)", "relative_intensity": 5, "raman_active": true, "kinetic_energy": "S 37%, Au 32%, Se 19%"}, {"frequency_cm-1": 204, "symmetry": "B (⊥ b)", "relative_intensity": 0, "raman_active": true, "kinetic_energy": "Se 47%, S 41%"}, {"frequency_cm-1": 231, "symmetry": "A (∥ b)", "relative_intensity": 1, "raman_active": true, "kinetic_energy": "S 58%, Se 34%"}, {"frequency_cm-1": 245, "symmetry": "B (⊥ b)", "relative_intensity": 1, "raman_active": true, "kinetic_energy": "S 58%, Se 39%"}, {"frequency_cm-1": 264, "symmetry": "B (⊥ b)", "relative_intensity": 0, "raman_active": true, "kinetic_energy": "S 64%, Se 30%"}, {"frequency_cm-1": 272, "symmetry": "A (∥ b)", "relative_intensity": 0, "raman_active": true, "kinetic_energy": "S 77%, Se 16%"}, {"frequency_cm-1": 320, "symmetry": "B (⊥ b)", "relative_intensity": 11, "raman_active": true, "kinetic_energy": "S 85%"}, {"frequency_cm-1": 331, "symmetry": "A (∥ b)", "relative_intensity": 0, "raman_active": true, "kinetic_energy": "S 92%"}, {"frequency_cm-1": 348, "symmetry": "A (∥ b)", "relative_intensity": 0, "raman_active": true, "kinetic_energy": "S 91%"}, {"frequency_cm-1": 389, "symmetry": "B (⊥ b)", "relative_intensity": 3, "raman_active": true, "kinetic_energy": "S 88%"}, {"frequency_cm-1": 467, "symmetry": "B (⊥ b)", "relative_intensity": 81, "raman_active": true, "kinetic_energy": "B 76%, S 24%", "motion": "stretches B–S"}, {"frequency_cm-1": 514, "symmetry": "B (⊥ b)", "relative_intensity": 72, "raman_active": true, "kinetic_energy": "B 73%, S 25%", "motion": "stretches B–S"}, {"frequency_cm-1": 524, "symmetry": "A (∥ b)", "relative_intensity": 1, "raman_active": true, "kinetic_energy": "B 85%", "motion": "stretches B–S"}, {"frequency_cm-1": 557, "symmetry": "A (∥ b)", "relative_intensity": 0, "raman_active": true, "kinetic_energy": "B 96%", "motion": "stretches B–S"}, {"frequency_cm-1": 611, "symmetry": "A (∥ b)", "relative_intensity": 100, "raman_active": true, "kinetic_energy": "B 84%, S 16%", "motion": "stretches B–S"}, {"frequency_cm-1": 644, "symmetry": "B (⊥ b)", "relative_intensity": 67, "raman_active": true, "kinetic_energy": "B 88%", "motion": "stretches B–S"}]}}, "ground_state": {"method": "r²SCAN", "program": "dft", "energy_above_hull_meV_per_atom": 252, "magnetic_order": "none"}, "notes_on_the_results": {"notes": ["The second strongest line, at 467 cm⁻¹, is 81% as strong as the strongest, so a small error could make them change places. No line or strength counts as a value, since the structure is unstable.", "The Born charges, as means over directions and each element's atoms, are 1.10 for Au, 2.02 for B, −1.24 for Se and −1.67 for S. A line's dipole needn't follow from the mean Born charges, since their principal values run from 0.79 to 1.41 for Au, from −1.86 to −0.70 for Se and from −2.88 to −1.03 for S.", "An imaginary frequency means that in r²SCAN the crystal would distort along that vibration. Moving the atoms along the vibration at 24i cm⁻¹ would lower the space group to P1.", "The remaining notes are on the crystal's structure and ground state.", "The crystal's relaxation moved far from the starting structure.", "Started from a learned potential's guess instead, DFT relaxes the crystal into another form, with space group C2 and 16.65 Å³ per atom, which is 5 meV per atom lower, and which the energy above the hull doesn't count."]}, "run_times": {"this_property": ["r²SCAN DFPT Γ-point phonons, permittivity and Born charges with their ground state (8 atoms, 120 k-points, 294-point k-mesh for the density and further k-points of its own for the field's response): 76 s on 16 vCPUs (Intel Xeon).", "r²SCAN DFPT Γ-point phonons with their ground state (8 atoms, 432 k-points): 73 s on 16 vCPUs (Intel Xeon).", "Together these used 40 vCPU-minutes."]}}